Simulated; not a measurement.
{"material": "P6₃/mmc Ti(10-11) on Pnma GeS(100)", "family": "metals on semiconductors and insulators", "design": {"substrate": "GeS", "film": "Ti", "fit": 1}, "method": "One abrupt interface between two stoichiometric slabs in vacuum, at 0 K, with the film strained to the substrate. Indices are on the axes of each space group's standard setting. Each crystal was relaxed beforehand in r²SCAN+rVV10 in VASP. The learned potential PET-MAD ranked its faces and endings, and with D3 chose the arrangement, and but for magnetic metals and some other magnets set the film's thinning and inner displacements and each slab's far face, which DFT holds as they are. r²SCAN+rVV10 in our DFT code (PAW, 480 eV, dipole correction) relaxed up to 6 Å on each side of the interface, and the same atoms of each slab alone, for up to three pairs of endings. The values are those of the pair with the highest work of separation less the cost of its two cuts, which is the potential's less what the bare slabs gain in DFT. Band edges are those of the unstrained bulk crystals in HSE06, plus any spin–orbit shift from r²SCAN in VASP, lined up by the atoms' potentials in each slab's middle, and followed to the interface along any field there.", "check_against_measurements": {"summary": "The barriers were compared with published measurements on 249 pairs, whatever face was measured and with a pair's two barriers related by its measured gap, and were 0.45 eV off for electrons and 0.53 for holes (root mean square), with the largest misses on wide gaps. Their differences between two substrates under one metal beat predicting none, though for electrons only narrowly without the gaps of over 5 eV, but those between two metals on one substrate didn't: they were 0.44 eV off against 0.38, though 70% of those measured at 0.2 eV or more had the right sign. The works were compared with those of 62 pairs, mostly from liquid drops on ceramics or glass and then raised by 28% (the median by which the solid metals' calculated surface energies exceed their liquids' measured surface tensions), and were 0.76 J/m² too high on average, most of all on nitrides, SiC and diamond, and their differences were worse than predicting none (1.04 against 0.54 J/m²). The dipole is unchecked. Where two metals' barriers were calculated to differ by 0.65 eV or more, the measured difference was typically a third of that, so a ranking of metals is the calculation's, and may not hold in real contacts. The 25 electron barriers that were calculated at 0.6 eV or less, with 1.5 eV or more for holes, were 0.5 eV too low on average. About a fifth of the library was added after this comparison: most of its magnets, ordered alloys and semimetals, every crystal of over 24 atoms, and those with Pr, Nd or a noble gas. Eleven electron barriers with those metals, seven of them Cr's, were then 0.77 eV off, or 0.43 without Cr on BN, which was 2.2 eV too low. Three more were stopped unfinished.", "properties": {"electron barrier": {"bar": "missed, with an error in a change of substrate of 0.63 eV, against a bar of 0.40 and 1.31 for predicting no change", "least_change_taken_as_resolved": "0.65 eV"}, "hole barrier": {"bar": "missed, with an error in a change of substrate of 0.80 eV, against a bar of 0.40 and 1.71 for predicting no change", "least_change_taken_as_resolved": "0.8 eV"}}, "failed": {"a barrier's change between two metals on one substrate": "an error of 0.44 eV, against a bar of 0.40 and 0.38 for predicting no change", "work of separation": "an error in a change of 1.04 J/m², against a bar of 0.45 and 0.54 for predicting no change"}}, "known_limit": "Against measurements of liquid metals on crystals with a gap, this method's works of separation did worse than predicting no change. They are those of ideal, clean faces, and can be many times the measured ones, above all on diamond, SiC and nitrides.", "warnings": ["Nothing tests how far the two crystals would react in time, or whether this interface could be grown. Other faces, endings or oxygen contents can give very different values."], "caution": "Some of these results are doubtful; see the notes after them.", "substrate": {"formula": "GeS", "space_group": "Pnma", "lattice_lengths_A": [10.519, 3.602, 4.409], "face": "(100)", "cells_in_the_ending": 1, "outer_planes_before_relaxing": "GeS, GeS at 2.5 Å", "on_the_relaxed_bare_face": "each element's outermost atom lies at a depth of 0.0 Å for Ge and 0.3 Å for S", "hse06_gap_eV": 1.69, "r2scan_rvv10_gap_without_spin_orbit_coupling_eV": 1.3, "spin_orbit_coupling_included": true, "bare_ionisation_energy_eV": 5.16, "bare_electron_affinity_eV": 3.47}, "film": {"formula": "Ti", "space_group": "P6_3/mmc", "lattice_lengths_A": [2.93, 2.93, 4.638], "face": "(10-11)", "cells_in_the_ending": 1, "outer_planes_before_relaxing": "Ti, Ti at 0.4 Å, Ti at 2.2 Å, Ti at 2.6 Å", "note": "The lattice lengths are the unstrained crystal's, and the bare levels the strained film's.", "bare_work_function_eV": 4.0}, "fit": "4 cells of Ti(10-11) on 4 of GeS(100), with [11-2-3] along [011], in 63.5 Å² and 128 atoms; the film is strained by +3.9% and −1.3% in the plane and −1.5% along its normal", "values": {"electron_barrier_eV": 1.21, "hole_barrier_eV": 0.48, "work_of_separation_J_per_m2": 3.53, "shortest_distance_across_A": 2.27, "interface_dipole_eV": -0.68}, "standard_errors": {}, "definitions": {"electron_barrier_eV": "The substrate's conduction edge less the Fermi level.", "hole_barrier_eV": "The Fermi level less the substrate's valence edge.", "work_of_separation_J_per_m2": "The energy to part the interface into two relaxed slabs, with the film still strained.", "shortest_distance_across_A": "The shortest distance between an atom of the substrate and one of the film.", "interface_dipole_eV": "How far joining raises the film's levels against the substrate's, from where a common vacuum level puts them."}, "search": ["the learned potential PET-MAD, with D3's dispersion, relaxed 32 placings, and has a work of separation of 3.78 J/m² for this one", "GeS ends, before relaxing and in one cell of its face, in GeS, GeS at 2.5 Å", "Ti ends, before relaxing and in one cell of its face, in Ti, Ti at 0.4 Å, Ti at 2.2 Å, Ti at 2.6 Å"], "other_endings": [], "bonding": "shortest distance across 2.27 Å (Ti–S, the film's atom first); contacts within 1.17 times their covalent radii and 0.7 Å of both atoms' shortest: Ti–S 25.2 per nm² at 2.27–2.64 Å, Ti–Ge 20.5 per nm² at 2.61–2.98 Å", "structure": {"cell_A": [[3.602, 4.409, 0.0], [-7.204, 8.819, 0.0], [0.0, 0.0, 50.4]], "symbols": "Ge S S Ge Ge S S Ge Ge S S Ge Ge S S Ge Ge S S Ge Ge S S Ge Ge S S Ge Ge S S Ge Ge S S Ge Ge S S Ge Ge S S Ge Ge S S Ge Ge S S Ge Ge S S Ge Ge S S Ge Ge S S Ge Ge S S Ge Ge S S Ge Ge S S Ge Ge S S Ge Ti Ti Ti Ti Ti Ti Ti Ti Ti Ti Ti Ti Ti Ti Ti Ti Ti Ti Ti Ti Ti Ti Ti Ti Ti Ti Ti Ti Ti Ti Ti Ti Ti Ti Ti Ti Ti Ti Ti Ti Ti Ti Ti Ti Ti Ti Ti Ti", "substrate_atoms": 80, "positions_from_the_learned_potential_A": [[-0.9, 7.06, 6.79], [-2.7, 8.66, 7.1], [-0.9, 6.47, 9.13], [-2.7, 4.87, 9.44], [-0.9, 8.24, 12.16], [-2.7, 6.64, 12.45], [-0.9, 4.44, 14.52], [-2.7, 6.03, 14.82], [-0.9, 7.19, 17.42], [-2.7, 8.79, 17.71], [-0.9, 6.58, 19.78], [-2.7, 4.99, 20.08], [-0.9, 8.24, 22.68], [-2.7, 6.64, 22.97], [-0.9, 4.44, 25.04], [-2.7, 6.03, 25.34], [-1.14, 7.43, 28.06], [-2.79, 8.98, 28.03], [-1.13, 7.3, 30.68], [-2.27, 4.54, 30.83], [-4.5, 7.06, 6.79], [-6.3, 8.66, 7.1], [-4.5, 6.47, 9.13], [-2.7, 9.28, 9.44], [-4.5, 8.24, 12.16], [-2.7, 11.05, 12.45], [-0.9, 8.85, 14.52], [-2.7, 10.44, 14.82], [-4.5, 7.19, 17.42], [-6.3, 8.79, 17.71], [-4.5, 6.58, 19.78], [-2.7, 9.4, 20.08], [-4.5, 8.24, 22.68], [-2.7, 11.05, 22.97], [-0.9, 8.85, 25.04], [-2.7, 10.44, 25.34], [-5.1, 6.51, 28.34], [-3.32, 12.42, 28.77], [-3.94, 8.15, 30.97], [-1.23, 10.19, 30.8], [-4.5, 11.46, 6.79], [0.9, 4.25, 7.1], [-4.5, 10.87, 9.13], [-6.3, 9.28, 9.44], [2.7, 3.83, 12.16], [0.9, 2.24, 12.45], [-4.5, 8.85, 14.52], [0.9, 1.63, 14.82], [-4.5, 11.6, 17.42], [0.9, 4.38, 17.71], [-4.5, 10.99, 19.78], [-6.3, 9.4, 20.08], [2.7, 3.83, 22.68], [0.9, 2.24, 22.97], [-4.5, 8.85, 25.04], [0.9, 1.63, 25.34], [-5.26, 11.11, 28.4], [0.56, 4.1, 28.53], [-3.98, 11.39, 32.0], [0.71, 0.9, 30.4], [-0.9, 2.65, 6.79], [-2.7, 4.25, 7.1], [-0.9, 2.06, 9.13], [0.9, 4.87, 9.44], [-0.9, 3.83, 12.16], [0.9, 6.64, 12.45], [2.7, 4.44, 14.52], [0.9, 6.03, 14.82], [-0.9, 2.78, 17.42], [-2.7, 4.38, 17.71], [-0.9, 2.17, 19.78], [0.9, 4.99, 20.08], [-0.9, 3.83, 22.68], [0.9, 6.64, 22.97], [2.7, 4.44, 25.04], [0.9, 6.03, 25.34], [-1.26, 2.74, 28.01], [-2.75, 4.54, 28.5], [0.53, 3.68, 32.07], [1.93, 6.25, 30.38], [-1.76, 2.24, 43.61], [-0.55, 4.91, 43.24], [0.06, 2.79, 41.61], [1.31, 5.48, 41.2], [-0.75, 4.53, 39.38], [0.49, 7.2, 39.01], [1.12, 5.13, 37.19], [-1.22, 3.4, 36.81], [0.23, 6.85, 34.93], [0.67, 4.08, 34.58], [-1.56, 3.07, 32.89], [-0.1, 5.86, 32.16], [-0.86, 7.75, 43.61], [-3.26, 6.01, 43.24], [-2.64, 3.89, 41.61], [-1.4, 6.58, 41.2], [-3.45, 5.63, 39.38], [-2.21, 8.3, 39.01], [-1.58, 6.23, 37.19], [-0.31, 8.88, 36.86], [-2.36, 7.92, 35.0], [-2.08, 5.07, 34.69], [-0.58, 8.61, 32.73], [-2.73, 6.63, 32.42], [-3.56, 8.85, 43.61], [-2.35, 11.52, 43.24], [-1.74, 9.4, 41.61], [-4.1, 7.69, 41.2], [-2.55, 11.15, 39.38], [-4.91, 9.41, 39.01], [-4.28, 7.34, 37.19], [-3.01, 10.03, 36.83], [-5.04, 9.01, 35.09], [-4.69, 6.19, 34.67], [-3.17, 9.45, 32.9], [-5.52, 7.86, 32.58], [-6.26, 9.95, 43.61], [2.15, 3.8, 43.24], [-4.44, 10.5, 41.61], [-6.8, 8.79, 41.2], [1.95, 3.43, 39.38], [-0.41, 1.69, 39.01], [-3.38, 12.85, 37.19], [1.5, 2.33, 36.76], [-0.65, 1.34, 35.05], [-3.79, 11.74, 34.6], [1.26, 1.75, 33.08], [2.57, 4.76, 32.41]], "relaxed_positions_A": [[-0.9, 7.06, 6.79], [-2.7, 8.66, 7.1], [-0.9, 6.47, 9.13], [-2.7, 4.87, 9.44], [-0.9, 8.24, 12.16], [-2.7, 6.64, 12.45], [-0.9, 4.44, 14.52], [-2.7, 6.03, 14.82], [-0.9, 7.19, 17.42], [-2.7, 8.79, 17.71], [-0.9, 6.58, 19.78], [-2.7, 4.99, 20.08], [-0.9, 8.24, 22.68], [-2.7, 6.64, 22.97], [-0.9, 4.44, 25.04], [-2.7, 6.03, 25.34], [-1.11, 7.47, 27.96], [-2.8, 8.98, 27.94], [-1.16, 7.28, 30.62], [-2.33, 4.55, 30.79], [-4.5, 7.06, 6.79], [-6.3, 8.66, 7.1], [-4.5, 6.47, 9.13], [-2.7, 9.28, 9.44], [-4.5, 8.24, 12.16], [-2.7, 11.05, 12.45], [-0.9, 8.85, 14.52], [-2.7, 10.44, 14.82], [-4.5, 7.19, 17.42], [-6.3, 8.79, 17.71], [-4.5, 6.58, 19.78], [-2.7, 9.4, 20.08], [-4.5, 8.24, 22.68], [-2.7, 11.05, 22.97], [-0.9, 8.85, 25.04], [-2.7, 10.44, 25.34], [-5.05, 6.48, 28.29], [-3.28, 12.39, 28.69], [-3.93, 8.15, 30.94], [-1.22, 10.15, 30.74], [-4.5, 11.46, 6.79], [0.9, 4.25, 7.1], [-4.5, 10.87, 9.13], [-6.3, 9.28, 9.44], [2.7, 3.83, 12.16], [0.9, 2.24, 12.45], [-4.5, 8.85, 14.52], [0.9, 1.63, 14.82], [-4.5, 11.6, 17.42], [0.9, 4.38, 17.71], [-4.5, 10.99, 19.78], [-6.3, 9.4, 20.08], [2.7, 3.83, 22.68], [0.9, 2.24, 22.97], [-4.5, 8.85, 25.04], [0.9, 1.63, 25.34], [-5.25, 11.12, 28.37], [0.64, 4.18, 28.54], [-3.98, 11.37, 31.95], [0.72, 0.86, 30.33], [-0.9, 2.65, 6.79], [-2.7, 4.25, 7.1], [-0.9, 2.06, 9.13], [0.9, 4.87, 9.44], [-0.9, 3.83, 12.16], [0.9, 6.64, 12.45], [2.7, 4.44, 14.52], [0.9, 6.03, 14.82], [-0.9, 2.78, 17.42], [-2.7, 4.38, 17.71], [-0.9, 2.17, 19.78], [0.9, 4.99, 20.08], [-0.9, 3.83, 22.68], [0.9, 6.64, 22.97], [2.7, 4.44, 25.04], [0.9, 6.03, 25.34], [-1.2, 2.83, 27.97], [-2.69, 4.61, 28.48], [0.51, 3.66, 32.04], [1.94, 6.2, 30.27], [-1.74, 2.25, 43.61], [-0.54, 4.92, 43.24], [0.08, 2.8, 41.61], [1.32, 5.49, 41.2], [-0.73, 4.54, 39.38], [0.51, 7.21, 39.02], [1.14, 5.14, 37.19], [-1.23, 3.41, 36.79], [0.2, 6.84, 34.9], [0.67, 4.08, 34.53], [-1.57, 3.1, 32.87], [-0.1, 5.85, 32.1], [-0.84, 7.76, 43.61], [-3.24, 6.02, 43.24], [-2.63, 3.9, 41.61], [-1.38, 6.59, 41.2], [-3.43, 5.64, 39.38], [-2.19, 8.31, 39.02], [-1.56, 6.24, 37.19], [-0.3, 8.91, 36.85], [-2.37, 7.9, 35.02], [-2.12, 5.06, 34.69], [-0.61, 8.59, 32.73], [-2.72, 6.63, 32.46], [-3.54, 8.86, 43.61], [-2.34, 11.53, 43.24], [-1.73, 9.41, 41.61], [-4.08, 7.7, 41.2], [-2.53, 11.16, 39.38], [-4.89, 9.42, 39.02], [-4.26, 7.35, 37.19], [-3.0, 10.04, 36.82], [-5.0, 9.02, 35.05], [-4.72, 6.17, 34.69], [-3.14, 9.45, 32.91], [-5.52, 7.85, 32.54], [-6.24, 9.96, 43.61], [2.17, 3.81, 43.24], [-4.43, 10.51, 41.61], [-6.78, 8.8, 41.2], [1.97, 3.44, 39.38], [-0.39, 1.7, 39.02], [-3.36, 12.86, 37.19], [1.5, 2.33, 36.75], [-0.66, 1.37, 34.99], [-3.79, 11.79, 34.55], [1.27, 1.75, 33.09], [2.56, 4.73, 32.37]], "largest_force_eV_per_A": 0.05}, "notes_on_the_results": {"warnings": ["The joined cell has rearranged, moving an atom of S in GeS by 2.7 Å, and another search could end elsewhere.", "The crystals have begun to react or mix, and the values include that. These atoms have lost at least half of their shortest bonds to their own crystal, and are bonded to the other: 2 S of GeS (from Ge to Ti) and 1 Ge of GeS (from S to Ti)."]}, "run_times": ["structure search with the learned potential PET-MAD and D3 (128 atoms): 248 s on 16 vCPUs (AMD EPYC).", "r²SCAN+rVV10 potentials and edges of a bulk crystal in our DFT code (8 atoms): 6 s on 16 vCPUs (Intel Xeon).", "HSE06 band edges of a bulk crystal in our DFT code (8 atoms): 6 s on 16 vCPUs (AMD EPYC).", "r²SCAN+rVV10 relaxation of a slab in our DFT code, 3 runs (48 to 128 atoms): 102 to 383 s each on 16 vCPUs (AMD EPYC).", "r²SCAN+rVV10 single point of a slab in our DFT code (128 atoms): 187 s on 60 vCPUs (Intel Xeon).", "r²SCAN+rVV10 single point of a slab in our DFT code, 2 runs (48 to 80 atoms): 87 to 94 s each on 16 vCPUs (AMD EPYC)."]}